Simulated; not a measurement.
{"material": "I4/mmm KAgO(110) on Cmcm La₃TaO₇(110)", "family": "junctions of semiconductors and insulators", "design": {"substrate": "La3TaO7", "film": "KAgO", "fit": 1}, "method": "One abrupt interface between two stoichiometric slabs in vacuum, at 0 K, with the film strained to the substrate. Indices are on the axes of each space group's standard setting. Each crystal was relaxed beforehand in r²SCAN+rVV10 in VASP. The learned potential PET-MAD ranked its faces and endings, and with D3 chose the arrangement, and but for magnetic metals and some other magnets set the film's thinning and inner displacements and each slab's far face, which DFT holds as they are. r²SCAN+rVV10 in our DFT code (PAW, 480 eV, dipole correction) relaxed up to 6 Å on each side of the interface, and the same atoms of each slab alone, for up to three pairs of endings. The values are those of the pair with the highest work of separation less the cost of its two cuts, which is the potential's less what the bare slabs gain in DFT. Band edges are those of the unstrained bulk crystals in HSE06, plus any spin–orbit shift from r²SCAN in VASP, lined up by the atoms' potentials in each slab's middle, and followed to the interface along any field there.", "check_against_measurements": {"summary": "The valence offsets were compared with published measurements on 103 pairs, whatever face was measured, and the conduction offsets on 40, many of them derived from measured gaps. They were 0.91 and 0.93 eV off (root mean square). Half of the valence offsets were within 0.38 eV, but 19 missed by over 1 eV, and the worst by 3.9 eV. Sorted afterwards, those with a face that is said to be made neutral by a partly filled plane, or with a warning of a field, did no better than predicting no change, and those with a gap of over 6 eV were about 1.2 eV off. The work and the dipole are unchecked. About a fifth of the library was added after this comparison: most of its magnets, ordered alloys and semimetals, every crystal of over 24 atoms, and those with Pr, Nd or a noble gas.", "properties": {"valence offset": {"bar": "missed, with a mean error in a change of 0.92 eV, against a bar of 0.35 and 1.76 for predicting no change", "least_change_taken_as_resolved": "0.95 eV"}, "conduction offset": {"bar": "missed, with a mean error in a change of 0.70 eV, against a bar of 0.35 and 1.42 for predicting no change", "least_change_taken_as_resolved": "0.95 eV"}}}, "known_limit": "Our DFT code often warns that a k-mesh, which is shifted off Γ, lacks the crystal's symmetry. For 107 bulk crystals with that warning, the HSE06 gaps were within 0.1 eV of VASP's. Its effect on the slabs is untested.", "warnings": ["Nothing tests how far the two crystals would react in time, or whether this interface could be grown. Other faces, endings or oxygen contents can give very different values."], "caution": "Some of these results are doubtful; see the notes after them.", "substrate": {"formula": "La3TaO7", "space_group": "Cmcm", "lattice_lengths_A": [11.17, 7.529, 7.749], "face": "(110)", "cells_in_the_ending": 1, "outer_planes_before_relaxing": "La, LaO at 0.6 Å, O₃ at 1.1 Å, LaO₃ at 2.8 Å (the cut goes through a plane of La₂, and leaves it partly filled, with La)", "on_the_relaxed_bare_face": "each element's outermost atom lies at a depth of 0.0 Å for La, 0.3 Å for O and 2.8 Å for Ta", "hse06_gap_eV": 4.93, "r2scan_rvv10_gap_without_spin_orbit_coupling_eV": 3.94, "spin_orbit_coupling_included": true, "bare_ionisation_energy_eV": 4.7, "bare_electron_affinity_eV": -0.23}, "film": {"formula": "KAgO", "space_group": "I4/mmm", "lattice_lengths_A": [9.773, 9.773, 5.406], "face": "(110)", "cells_in_the_ending": 1, "outer_planes_before_relaxing": "K₂AgO₂, Ag₂ at 2.2 Å", "on_the_relaxed_bare_face": "each element's outermost atom lies at a depth of 0.0 Å for K, 0.4 Å for O and 0.4 Å for Ag", "note": "The lattice lengths are the unstrained crystal's, and the bare levels the strained film's.", "hse06_gap_eV": 2.96, "r2scan_rvv10_gap_without_spin_orbit_coupling_eV": 1.88, "spin_orbit_coupling_included": true, "bare_ionisation_energy_eV": 3.86, "bare_electron_affinity_eV": 0.9}, "fit": "3 cells of KAgO(110) on 2 of La₃TaO₇(110), with [1-1-3] along [1-1-2], in 104.4 Å² and 240 atoms; the film is strained by −2.5% and −4.4% in the plane and +2.4% along its normal", "values": {"valence_offset_eV": 0.12, "conduction_offset_eV": -1.85, "work_of_separation_J_per_m2": 0.86, "shortest_distance_across_A": 2.42, "interface_dipole_eV": -0.72, "alignment": "between types I and II, as the two valence edges are nearly level"}, "standard_errors": {"work_of_separation_J_per_m2": 0.01, "valence_offset_eV": 0.02, "conduction_offset_eV": 0.02, "interface_dipole_eV": 0.29, "shortest_distance_across_A": 0.08}, "definitions": {"valence_offset_eV": "The film's valence edge less the substrate's.", "conduction_offset_eV": "The film's conduction edge less the substrate's.", "work_of_separation_J_per_m2": "The energy to part the interface into two relaxed slabs, with the film still strained.", "shortest_distance_across_A": "The shortest distance between an atom of the substrate and one of the film.", "interface_dipole_eV": "How far joining raises the film's levels against the substrate's, from where a common vacuum level puts them.", "standard_errors": "Rough allowances for tied endings, a field in a slab, charge in r²SCAN's bands or a semimetal's gap on the k-mesh. They aren't statistical, and leave out the method's own error."}, "search": ["the learned potential PET-MAD, with D3's dispersion, relaxed 48 placings of 3 pairs of endings, and has a work of separation of 0.96 J/m² for this one", "La₃TaO₇ ends, before relaxing and in one cell of its face, in La, LaO at 0.6 Å, O₃ at 1.1 Å, LaO₃ at 2.8 Å (the cut goes through a plane of La₂, and leaves it partly filled, with La)", "KAgO ends, before relaxing and in one cell of its face, in K₂AgO₂, Ag₂ at 2.2 Å"], "other_endings": ["in the same DFT with La₃TaO₇ ending in O, La at 0.5 Å, La at 1.0 Å, O at 1.6 Å (the cut goes through a plane of O₃, and leaves it partly filled, with O), which ranks 0.03 J/m² behind: valence offset +0.16 eV, conduction offset −1.80 eV, dipole −1.29 eV and work of separation 0.87 J/m², with a bare ionisation energy of 5.32 eV for La₃TaO₇ and Ag–O nearest across (its joined cell's furthest atom, of K, moved 3.14 Å; less sure, for a field in a slab, a rearranged joined cell and the start of a reaction or of mixing)", "in the same DFT with La₃TaO₇ ending in O, La at 0.7 Å, La at 1.1 Å, O₃ at 1.8 Å (the cut goes through a plane of La₂, and leaves it partly filled, with La), which ranks 0.13 J/m² behind: valence offset +0.36 eV, conduction offset −1.61 eV, dipole −1.45 eV and work of separation 0.62 J/m², with a bare ionisation energy of 5.67 eV for La₃TaO₇ and O–La nearest across (its joined cell's furthest atom, of K, moved 1.39 Å; less sure, for a rearranged joined cell)", "another pair of endings ties with the first, in this ranking or in the potential's alone, so its values could have come first"], "bonding": "shortest distance across 2.42 Å (O–La, the film's atom first); contacts within 1.17 times their covalent radii and 0.7 Å of both atoms' shortest: O–La 3.8 per nm² at 2.42–2.53 Å, K–O 9.6 per nm² at 2.50–3.07 Å, Ag–La 1.0 per nm² at 3.07 Å, K–La 1.0 per nm² at 3.09 Å", "structure": {"cell_A": [[6.735, 7.749, 0.0], [-6.735, 7.749, 0.0], [0.0, 0.0, 53.76]], "symbols": "La La O O O O O O O La Ta Ta La O O O O O O O La La La La O O O O O O O La Ta Ta La O O O O O O O La La La La O O O O O O O La Ta Ta La O O O O O O O La La La La O O O O O O O La Ta Ta La O O O O O O O La La La La O O O O O O O La Ta Ta La O O O O O O O La La La La O O O O O O O La Ta Ta La O O O O O O O La La K K Ag O O Ag Ag O O Ag K K K K Ag O O Ag Ag O O Ag K K K K Ag O O Ag Ag O O Ag K K K K Ag O O Ag Ag O O Ag K K K K Ag O O Ag Ag O O Ag K K K K Ag O O Ag Ag O O Ag K K K K Ag O O Ag Ag O O Ag K K K K Ag O O Ag Ag O O Ag K K K K Ag O O Ag Ag O O Ag K K", "substrate_atoms": 132, "positions_from_the_learned_potential_A": [[-5.81, 7.46, 7.42], [-2.54, 9.97, 7.95], [-0.37, 13.65, 7.71], [-0.39, 9.3, 7.91], [2.89, 4.07, 8.29], [3.19, 7.87, 8.22], [-4.23, 9.73, 9.96], [0.91, 4.2, 10.42], [1.02, 7.4, 9.84], [-0.91, 13.47, 9.89], [-3.78, 7.8, 10.22], [2.78, 3.96, 10.18], [-0.01, 1.91, 10.3], [-1.92, 11.16, 10.01], [-1.88, 8.06, 10.49], [3.28, 5.85, 10.51], [2.89, 3.67, 12.19], [-4.13, 8.0, 12.14], [-0.63, 13.6, 12.29], [-0.37, 9.69, 12.64], [1.69, 5.81, 12.83], [-1.68, 7.75, 13.29], [-1.68, 11.62, 13.29], [1.68, 1.94, 13.74], [3.74, 5.81, 13.94], [-2.78, 9.69, 14.26], [0.8, 4.14, 14.47], [0.8, 7.48, 14.47], [0.15, 1.94, 16.0], [-1.51, 11.89, 16.03], [5.22, 7.48, 16.03], [3.37, 5.81, 16.24], [-6.31, 7.75, 16.41], [0.42, 3.87, 16.41], [-2.52, 9.69, 16.58], [2.36, 3.61, 16.79], [-4.38, 8.02, 16.79], [0.7, 5.81, 16.81], [0.05, 3.61, 18.34], [0.05, 0.27, 18.34], [3.62, 5.81, 18.56], [-2.9, 9.69, 18.88], [-0.84, 13.56, 19.07], [-4.21, 7.75, 19.53], [2.53, 3.87, 19.53], [-0.85, 9.69, 19.99], [1.18, 5.79, 20.19], [1.45, 1.91, 20.55], [-1.8, 11.88, 20.62], [4.92, 7.51, 20.58], [-2.51, 9.68, 22.19], [2.68, 4.14, 22.18], [2.73, 7.5, 22.03], [1.0, 5.9, 22.49], [-1.96, 7.81, 22.61], [-2.17, 11.6, 22.52], [-5.07, 9.61, 22.96], [-0.23, 11.23, 22.84], [-0.1, 8.14, 22.36], [4.96, 5.79, 22.96], [-2.44, 11.42, 24.5], [-2.07, 8.07, 24.51], [1.55, 5.73, 24.84], [1.16, 2.2, 25.21], [3.73, 5.76, 25.33], [0.02, 4.03, 25.35], [0.93, 7.46, 7.42], [4.2, 9.97, 7.95], [-0.37, 5.9, 7.71], [-0.39, 1.55, 7.91], [2.89, 11.82, 8.29], [-3.55, 7.87, 8.22], [2.5, 9.73, 9.96], [0.91, 11.95, 10.42], [-5.71, 7.4, 9.84], [-0.91, 5.72, 9.89], [2.96, 7.8, 10.22], [2.78, 11.71, 10.18], [-0.01, 9.66, 10.3], [-1.92, 3.41, 10.01], [4.86, 8.06, 10.49], [-3.46, 5.85, 10.51], [2.89, 11.42, 12.19], [2.61, 8.0, 12.14], [-0.63, 5.85, 12.29], [-0.37, 1.94, 12.64], [-5.04, 5.81, 12.83], [5.05, 7.75, 13.29], [-1.68, 3.87, 13.29], [1.68, 9.69, 13.74], [-2.99, 5.81, 13.94], [3.96, 9.69, 14.26], [0.8, 11.89, 14.47], [-5.94, 7.48, 14.47], [0.15, 9.69, 16.0], [-1.51, 4.14, 16.03], [-1.51, 7.48, 16.03], [-3.37, 5.81, 16.24], [0.42, 7.75, 16.41], [0.42, 11.62, 16.41], [4.22, 9.69, 16.58], [2.36, 11.36, 16.79], [2.36, 8.02, 16.79], [0.7, 13.56, 16.81], [0.05, 11.36, 18.34], [0.05, 8.02, 18.34], [-3.11, 5.81, 18.56], [3.84, 9.69, 18.88], [-0.84, 5.81, 19.07], [2.53, 7.75, 19.53], [2.53, 11.62, 19.53], [-0.85, 1.94, 19.99], [1.19, 13.56, 20.27], [1.46, 9.76, 20.46], [-1.8, 4.15, 20.67], [-2.06, 7.51, 20.61], [4.41, 9.73, 22.32], [2.75, 11.94, 22.35], [-4.01, 7.32, 22.82], [0.81, 13.51, 22.58], [4.66, 7.73, 22.57], [-2.08, 3.94, 22.61], [1.82, 9.62, 22.84], [-0.12, 3.63, 22.91], [-0.17, 0.28, 22.71], [-1.58, 5.88, 22.9], [-2.3, 4.01, 24.63], [4.07, 7.84, 24.39], [1.14, 13.02, 24.92], [1.13, 9.45, 24.97], [-3.47, 6.17, 24.97], [-0.15, 11.08, 25.34], [3.7, 7.28, 46.34], [-0.66, 2.12, 46.34], [1.52, 9.87, 45.93], [3.56, 9.86, 45.94], [6.22, 7.29, 45.94], [6.15, 7.3, 43.89], [3.63, 9.84, 43.89], [6.23, 7.29, 41.84], [3.56, 9.84, 41.84], [1.53, 9.85, 41.84], [-0.61, 2.12, 41.59], [3.66, 7.26, 41.59], [3.66, 9.84, 39.12], [6.13, 7.28, 39.12], [1.53, 12.44, 38.88], [3.55, 7.26, 38.87], [-0.5, 2.12, 38.87], [-0.55, 2.13, 36.82], [3.6, 7.25, 36.82], [-0.5, 2.12, 34.76], [3.56, 7.25, 34.76], [1.53, 12.44, 34.76], [6.13, 7.29, 34.51], [3.66, 9.84, 34.51], [3.69, 7.26, 32.15], [-0.6, 2.16, 32.12], [-5.18, 7.29, 31.54], [3.5, 9.89, 31.96], [6.27, 7.35, 31.77], [6.11, 7.56, 29.72], [3.63, 9.88, 29.93], [5.9, 7.23, 27.68], [3.46, 9.7, 27.92], [-5.52, 7.29, 27.42], [5.26, 9.15, 26.19], [3.34, 7.25, 28.44], [-3.03, 9.86, 46.34], [-0.66, 12.45, 46.34], [1.52, 4.7, 45.93], [3.56, 4.7, 45.94], [-0.51, 9.87, 45.94], [-0.58, 9.88, 43.89], [3.63, 4.68, 43.89], [-0.5, 9.87, 41.84], [3.56, 4.67, 41.84], [1.53, 4.69, 41.84], [-0.61, 12.45, 41.59], [-3.08, 9.84, 41.59], [3.66, 4.67, 39.12], [-0.61, 9.87, 39.12], [1.53, 7.27, 38.88], [-3.18, 9.84, 38.87], [-0.5, 12.45, 38.87], [-0.55, 12.46, 36.82], [-3.13, 9.83, 36.82], [-0.5, 12.45, 34.76], [-3.18, 9.84, 34.76], [1.53, 7.27, 34.76], [-0.61, 9.87, 34.51], [3.66, 4.67, 34.51], [-3.12, 9.78, 32.07], [-0.6, 12.46, 32.12], [1.46, 9.87, 31.77], [3.57, 4.62, 31.71], [-0.58, 9.86, 31.66], [-0.79, 9.8, 29.61], [3.66, 4.37, 29.67], [-0.6, 10.08, 27.53], [3.66, 4.74, 27.56], [1.45, 9.85, 27.83], [-0.33, 12.58, 28.41], [-3.26, 9.71, 26.57], [-3.03, 4.7, 46.34], [-0.66, 7.29, 46.34], [-5.21, 7.29, 45.93], [-3.18, 7.28, 45.94], [-0.51, 4.71, 45.94], [-0.58, 4.71, 43.89], [-3.11, 7.26, 43.89], [-0.5, 4.7, 41.84], [-3.18, 7.25, 41.84], [-5.21, 7.27, 41.84], [-0.61, 7.29, 41.59], [-3.08, 4.67, 41.59], [-3.08, 7.26, 39.12], [-0.61, 4.7, 39.12], [1.53, 2.11, 38.88], [-3.18, 4.68, 38.87], [-0.5, 7.29, 38.87], [-0.55, 7.29, 36.82], [-3.13, 4.67, 36.82], [-0.5, 7.29, 34.76], [-3.18, 4.67, 34.76], [1.53, 2.1, 34.76], [-0.61, 4.7, 34.51], [-3.08, 7.26, 34.51], [-3.09, 4.75, 32.07], [-0.63, 7.29, 31.97], [1.54, 4.69, 31.7], [-3.15, 7.27, 31.33], [-0.49, 4.72, 31.74], [-0.55, 4.72, 29.68], [-3.21, 7.25, 29.27], [-0.44, 4.69, 27.6], [-3.46, 7.02, 27.17], [1.61, 4.67, 27.85], [-0.2, 7.57, 26.28], [-2.99, 4.41, 27.66]], "relaxed_positions_A": [[-5.81, 7.46, 7.42], [-2.54, 9.97, 7.95], [-0.37, 13.65, 7.71], [-0.39, 9.3, 7.91], [2.89, 4.07, 8.29], [3.19, 7.87, 8.22], [-4.23, 9.73, 9.96], [0.91, 4.2, 10.42], [1.02, 7.4, 9.84], [-0.91, 13.47, 9.89], [-3.78, 7.8, 10.22], [2.78, 3.96, 10.18], [-0.01, 1.91, 10.3], [-1.92, 11.16, 10.01], [-1.88, 8.06, 10.49], [3.28, 5.85, 10.51], [2.89, 3.67, 12.19], [-4.13, 8.0, 12.14], [-0.63, 13.6, 12.29], [-0.37, 9.69, 12.64], [1.69, 5.81, 12.83], [-1.68, 7.75, 13.29], [-1.68, 11.62, 13.29], [1.68, 1.94, 13.74], [3.74, 5.81, 13.94], [-2.78, 9.69, 14.26], [0.8, 4.14, 14.47], [0.8, 7.48, 14.47], [0.15, 1.94, 16.0], [-1.51, 11.89, 16.03], [5.22, 7.48, 16.03], [3.37, 5.81, 16.24], [-6.31, 7.75, 16.41], [0.42, 3.87, 16.41], [-2.52, 9.69, 16.58], [2.36, 3.61, 16.79], [-4.38, 8.02, 16.79], [0.7, 5.81, 16.81], [0.05, 3.61, 18.34], [0.05, 0.27, 18.34], [3.62, 5.81, 18.56], [-2.9, 9.69, 18.88], [-0.84, 13.56, 19.07], [-4.21, 7.75, 19.53], [2.53, 3.87, 19.53], [-0.85, 9.69, 19.99], [1.18, 5.79, 20.21], [1.44, 1.91, 20.59], [-1.81, 11.88, 20.64], [4.91, 7.51, 20.61], [-2.51, 9.68, 22.21], [2.67, 4.15, 22.23], [2.71, 7.51, 22.06], [0.97, 5.9, 22.5], [-1.97, 7.81, 22.63], [-2.18, 11.6, 22.53], [-5.06, 9.6, 22.99], [-0.23, 11.24, 22.89], [-0.11, 8.14, 22.44], [4.96, 5.78, 22.99], [-2.46, 11.41, 24.51], [-2.11, 8.06, 24.54], [1.51, 5.76, 24.89], [1.18, 2.2, 25.28], [3.69, 5.75, 25.3], [0.03, 4.03, 25.4], [0.93, 7.46, 7.42], [4.2, 9.97, 7.95], [-0.37, 5.9, 7.71], [-0.39, 1.55, 7.91], [2.89, 11.82, 8.29], [-3.55, 7.87, 8.22], [2.5, 9.73, 9.96], [0.91, 11.95, 10.42], [-5.71, 7.4, 9.84], [-0.91, 5.72, 9.89], [2.96, 7.8, 10.22], [2.78, 11.71, 10.18], [-0.01, 9.66, 10.3], [-1.92, 3.41, 10.01], [4.86, 8.06, 10.49], [-3.46, 5.85, 10.51], [2.89, 11.42, 12.19], [2.61, 8.0, 12.14], [-0.63, 5.85, 12.29], [-0.37, 1.94, 12.64], [-5.04, 5.81, 12.83], [5.05, 7.75, 13.29], [-1.68, 3.87, 13.29], [1.68, 9.69, 13.74], [-2.99, 5.81, 13.94], [3.96, 9.69, 14.26], [0.8, 11.89, 14.47], [-5.94, 7.48, 14.47], [0.15, 9.69, 16.0], [-1.51, 4.14, 16.03], [-1.51, 7.48, 16.03], [-3.37, 5.81, 16.24], [0.42, 7.75, 16.41], [0.42, 11.62, 16.41], [4.22, 9.69, 16.58], [2.36, 11.36, 16.79], [2.36, 8.02, 16.79], [0.7, 13.56, 16.81], [0.05, 11.36, 18.34], [0.05, 8.02, 18.34], [-3.11, 5.81, 18.56], [3.84, 9.69, 18.88], [-0.84, 5.81, 19.07], [2.53, 7.75, 19.53], [2.53, 11.62, 19.53], [-0.85, 1.94, 19.99], [1.19, 13.55, 20.3], [1.47, 9.77, 20.5], [-1.8, 4.15, 20.73], [-2.05, 7.5, 20.64], [4.39, 9.73, 22.38], [2.75, 11.95, 22.5], [-4.02, 7.32, 22.83], [0.8, 13.52, 22.6], [4.65, 7.73, 22.59], [-2.07, 3.93, 22.65], [1.82, 9.62, 22.87], [-0.12, 3.62, 22.99], [-0.19, 0.28, 22.76], [-1.59, 5.88, 22.95], [-2.27, 4.03, 24.72], [4.04, 7.82, 24.42], [1.1, 13.07, 25.02], [1.14, 9.5, 25.06], [-3.47, 6.14, 24.97], [-0.18, 11.11, 25.35], [3.72, 7.32, 46.33], [-0.65, 2.16, 46.34], [1.53, 9.91, 45.92], [3.57, 9.9, 45.93], [6.24, 7.33, 45.94], [6.17, 7.33, 43.89], [3.64, 9.88, 43.89], [6.25, 7.32, 41.84], [3.57, 9.88, 41.84], [1.54, 9.89, 41.83], [-0.59, 2.16, 41.58], [3.67, 7.29, 41.58], [3.67, 9.88, 39.12], [6.14, 7.32, 39.12], [1.54, 12.48, 38.87], [3.57, 7.3, 38.87], [-0.49, 2.16, 38.87], [-0.54, 2.16, 36.81], [3.61, 7.29, 36.81], [-0.49, 2.16, 34.76], [3.57, 7.29, 34.76], [1.54, 12.47, 34.75], [6.14, 7.32, 34.5], [3.67, 9.88, 34.5], [3.69, 7.29, 32.12], [-0.58, 2.19, 32.09], [-5.16, 7.31, 31.62], [3.52, 9.92, 31.98], [6.29, 7.37, 31.84], [6.12, 7.53, 29.79], [3.62, 9.91, 29.95], [5.91, 7.34, 27.77], [3.52, 9.77, 27.95], [-5.51, 7.37, 27.45], [5.28, 9.17, 26.12], [3.37, 7.31, 28.31], [-3.02, 9.9, 46.33], [-0.65, 12.49, 46.34], [1.53, 4.74, 45.92], [3.57, 4.73, 45.93], [-0.5, 9.91, 45.94], [-0.57, 9.92, 43.89], [3.64, 4.72, 43.89], [-0.49, 9.91, 41.84], [3.57, 4.71, 41.84], [1.54, 4.73, 41.83], [-0.59, 12.49, 41.58], [-3.07, 9.88, 41.58], [3.67, 4.71, 39.12], [-0.6, 9.9, 39.12], [1.54, 7.31, 38.87], [-3.17, 9.88, 38.87], [-0.49, 12.49, 38.87], [-0.54, 12.5, 36.81], [-3.12, 9.87, 36.81], [-0.49, 12.49, 34.76], [-3.17, 9.88, 34.76], [1.54, 7.31, 34.75], [-0.59, 9.91, 34.5], [3.67, 4.71, 34.5], [-3.11, 9.82, 32.02], [-0.57, 12.5, 32.09], [1.48, 9.9, 31.84], [3.6, 4.67, 31.79], [-0.56, 9.9, 31.74], [-0.7, 9.88, 29.67], [3.73, 4.53, 29.74], [-0.57, 10.07, 27.61], [3.74, 4.77, 27.63], [1.49, 9.89, 27.83], [-0.34, 12.63, 28.26], [-3.22, 9.69, 26.58], [-3.02, 4.73, 46.33], [-0.65, 7.33, 46.34], [-5.2, 7.32, 45.92], [-3.17, 7.32, 45.93], [-0.5, 4.75, 45.94], [-0.57, 4.75, 43.89], [-3.09, 7.3, 43.89], [-0.49, 4.74, 41.84], [-3.17, 7.29, 41.84], [-5.2, 7.31, 41.83], [-0.59, 7.32, 41.58], [-3.07, 4.71, 41.58], [-3.06, 7.29, 39.12], [-0.6, 4.74, 39.12], [1.54, 2.14, 38.87], [-3.17, 4.71, 38.87], [-0.49, 7.32, 38.87], [-0.54, 7.33, 36.81], [-3.12, 4.7, 36.81], [-0.49, 7.32, 34.76], [-3.17, 4.71, 34.76], [1.54, 2.14, 34.75], [-0.59, 4.74, 34.5], [-3.07, 7.29, 34.5], [-3.06, 4.77, 32.04], [-0.63, 7.32, 31.94], [1.57, 4.73, 31.78], [-3.15, 7.29, 31.39], [-0.46, 4.75, 31.8], [-0.49, 4.74, 29.74], [-3.24, 7.23, 29.31], [-0.37, 4.73, 27.69], [-3.45, 7.02, 27.23], [1.68, 4.66, 27.9], [-0.19, 7.58, 26.27], [-2.92, 4.44, 27.62]], "largest_force_eV_per_A": 0.06}, "notes_on_the_results": {"warnings": ["La₃TaO₇'s bare levels, and so the dipole, are those of its partly filled plane, and may be far from a real surface's. So may the line-up, where the crystals hardly bond.", "In the slab of KAgO, the elements' potentials have shifted from the bulk's by amounts that differ by 0.26 eV, and their mean places its edges.", "The joined cell has rearranged, moving an atom of K in KAgO by 1.7 Å, and another search could end elsewhere."]}, "run_times": ["structure search with the learned potential PET-MAD and D3 (240 atoms): 732 s on 16 vCPUs (AMD EPYC).", "r²SCAN+rVV10 potentials and edges of a bulk crystal in our DFT code, 2 runs (12 to 22 atoms): 7 to 13 s each on 16 vCPUs (AMD EPYC).", "HSE06 band edges of a bulk crystal in our DFT code (22 atoms): 7 s on 60 vCPUs (AMD EPYC).", "HSE06 band edges of a bulk crystal in our DFT code (12 atoms): 20 s on 16 vCPUs (AMD EPYC).", "r²SCAN+rVV10 relaxation of a slab in our DFT code, 9 runs (108 to 240 atoms): 127 to 3,859 s each on 16 vCPUs (AMD EPYC, Intel Xeon).", "r²SCAN+rVV10 single point of a slab in our DFT code, 7 runs (108 to 240 atoms): 53 to 317 s each on 16 vCPUs (AMD EPYC, Intel Xeon)."]}